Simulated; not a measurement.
{"property": "segregation of a dopant, solute or vacancy to a planar fault", "host": "Ru", "host_structure": "hcp", "fault": "coherent twin boundary on (1 0 -1 1)", "guest": "Be on a site of Ru", "series": ["Guests on sites of Ru at the coherent twin boundary on (1 0 -1 1) in hcp Ru"], "definition": "A segregation energy is that of the cell with the guest at a site, less that with it at the reference, 8.4 Å from the fault's middle. A negative one means that the fault binds the guest. The crystal is mirrored across the boundary.", "method": "r²SCAN, with plane waves and PAW, in a fixed periodic cell of 252 sites, in which the faults lie 19 Å apart and the guest 9.7 Å from its images. The learned potential PET-MAD, which knows no charge, relaxed 15 starts, with the guest or its neighbours pushed off each site. r²SCAN relaxed every atom, from each ideal site, keeping each start's symmetry. The plane waves faded out smoothly about a cutoff of 450 eV, with Gaussian smearing of 0.2 eV, and energies are taken to zero width. It was relaxed on 4×3×1 k-points, and its energy is on 7×6×1 (generalised). The DFT code's search for lower electronic states ran on each final structure, on the coarser mesh, and included magnetic ones. PBEsol and RPBE repeated the main sites as single points on r²SCAN's structures, at 360 and 360 eV. The structures were scaled by 0.996 for PBEsol and 1.011 for RPBE, which brings the pure host to that functional's own volume. There is no spin–orbit coupling, and no vibration or temperature. Neighbours are listed out to 3.22 Å, or to 1.22 times the nearest one's distance if that is more.", "known_errors": "These segregation energies haven't been checked against measurements. Wider or longer cells, or denser k-meshes, moved the energies of ten substitutional solutes in nonmagnetic elemental metals by 0.005 eV (5%) on average, and at most by 0.02. Larger cells weren't tried in compounds. A search with three times the starts and no symmetry changed one of 13 cases drawn at random, none of them an interstitial, by over 0.01 eV. That was Ni in TiN, by 0.06, which can leave its site in several directions. A metal's expansion is an estimate, corrected by the finer mesh's stress and a guessed stiffness, and can differ by 0.05 Å from its relaxed structure's.", "segregation_energy_on_the_tighter_site_in_the_fault's_middle_plane_eV": {"r2SCAN": -0.732, "PBEsol": -0.751, "RPBE": -0.683}, "agreement": "The methods agree on the sign. They span 0.068, or 9% of their mean size.", "sites": [{"height_ang": 0.0, "segregation_energy_eV": {"r2SCAN": -0.732, "PBEsol": -0.751, "RPBE": -0.683}, "r2SCAN": {"without_the_guest": {"neighbours_ang": "2 Ru at 2.526, 4 Ru at 2.610, 2 Ru at 2.617, 1 Ru at 2.623, 2 Ru at 2.704", "bader_charge_e": 0.0}, "neighbours_ang": "2 Ru at 2.486, 1 Ru at 2.572, 4 Ru at 2.577, 2 Ru at 2.634, 2 Ru at 2.674", "move_off_the_site_ang": 0.06, "bader_charge_e": 1.46, "segregation_on_the_coarser_mesh_eV": -0.758}}, {"height_ang": 0.0, "segregation_energy_eV": {"r2SCAN": 0.216, "PBEsol": 0.216, "RPBE": 0.202}, "r2SCAN": {"without_the_guest": {"neighbours_ang": "2 Ru at 2.617, 1 Ru at 2.623, 2 Ru at 2.704, 4 Ru at 2.726, 4 Ru at 2.886", "bader_charge_e": 0.0}, "neighbours_ang": "2 Ru at 2.565, 1 Ru at 2.609, 2 Ru at 2.686, 4 Ru at 2.744, 4 Ru at 2.887", "move_off_the_site_ang": 0.01, "bader_charge_e": 1.39, "segregation_on_the_coarser_mesh_eV": 0.187}}, {"height_ang": -1.89, "segregation_energy_eV": {"r2SCAN": -0.109}, "r2SCAN": {"without_the_guest": {"neighbours_ang": "3 Ru at 2.609, 1 Ru at 2.675, 2 Ru at 2.685, 2 Ru at 2.704, 2 Ru at 2.716, 2 Ru at 2.726", "bader_charge_e": -0.01}, "neighbours_ang": "1 Ru at 2.535, 2 Ru at 2.583, 3 Ru at 2.651, 2 Ru at 2.693, 2 Ru at 2.719, 2 Ru at 2.747", "move_off_the_site_ang": 0.05, "bader_charge_e": 1.41, "segregation_on_the_coarser_mesh_eV": -0.128}}, {"height_ang": -8.07, "segregation_energy_eV": {"r2SCAN": 0.013}, "r2SCAN": {"without_the_guest": {"neighbours_ang": "6 Ru at 2.642, 6 Ru at 2.705", "bader_charge_e": 0.0}, "neighbours_ang": "3 Ru at 2.626, 2 Ru at 2.632, 1 Ru at 2.640, 2 Ru at 2.687, 2 Ru at 2.692, 2 Ru at 2.697", "move_off_the_site_ang": 0.0, "bader_charge_e": 1.4, "segregation_on_the_coarser_mesh_eV": 0.008}}, {"height_ang": -8.41, "role": "the reference", "stands_at_eV": 0.0, "r2SCAN": {"without_the_guest": {"neighbours_ang": "6 Ru at 2.643, 4 Ru at 2.702, 2 Ru at 2.705", "bader_charge_e": 0.0}, "neighbours_ang": "5 Ru at 2.630, 1 Ru at 2.638, 2 Ru at 2.680, 2 Ru at 2.691, 2 Ru at 2.699", "move_off_the_site_ang": 0.01, "bader_charge_e": 1.41}}], "relaxation_volume_at_the_reference_from_the_cell's_pressure_r2SCAN_ang3": -2.9, "clean_fault_r2SCAN": {"energy_mJ_per_m2": 589, "expansion_along_the_normal_ang": 0.06, "volume_for_each_site_ang3": 13.55}, "perfect_crystal_r2SCAN": {"space_group": "P6_3/mmc (194)", "unstrained_cell_to_which_the_indices_refer": {"a_ang": 2.704, "b_ang": 2.704, "c_ang": 4.263, "alpha": 90.0, "beta": 90.0, "gamma": 120.0}, "bulk_modulus_at_fixed_shape_and_sites_GPa": 338}, "structures_r2SCAN": {"about": "The atoms are those nearest the guest, in Å from it, with z along the fault's normal.", "cell_ang": [[0.0, -9.727, 0.0], [9.465, 4.864, 0.0], [0.0, 0.0, 37.078]], "at_a_height_of_0.0_ang": ["Be 0.000 0.000 0.000", "Ru 0.000 -1.157 -2.200", "Ru 0.000 -1.157 2.200", "Ru 0.000 2.572 0.000", "Ru 1.356 1.127 -1.879", "Ru 1.356 1.127 1.879", "Ru -1.356 1.127 -1.879", "Ru -1.356 1.127 1.879", "Ru 1.298 -2.292 0.000", "Ru -1.298 -2.292 0.000", "Ru 2.673 -0.067 0.000", "Ru -2.673 -0.067 0.000", "Ru 2.699 -1.151 -2.272", "Ru 2.699 -1.151 2.272", "Ru -2.699 -1.151 -2.272", "Ru -2.699 -1.151 2.272", "Ru -2.707 2.557 0.000", "Ru 2.707 2.557 0.000", "Ru 0.000 -3.714 -1.863", "Ru 0.000 -3.714 1.863", "Ru 1.347 -0.030 -4.281", "Ru 1.347 -0.030 4.281", "Ru -1.347 -0.030 -4.281", "Ru -1.347 -0.030 4.281", "Ru 0.000 2.224 -3.961", "Ru 0.000 2.224 3.961", "Ru -1.348 3.710 -2.265", "Ru -1.348 3.710 2.265", "Ru 1.348 3.710 -2.265", "Ru 1.348 3.710 2.265"], "at_the_reference": ["Be 0.000 0.000 0.000", "Ru 0.000 1.137 2.370", "Ru -1.330 -1.494 -1.705", "Ru 1.330 -1.494 -1.705", "Ru 1.331 2.244 0.347", "Ru -1.331 2.244 0.347", "Ru 0.000 -2.620 0.312", "Ru -1.349 -1.112 2.031", "Ru 1.349 -1.112 2.031", "Ru 2.691 0.001 0.001", "Ru -2.691 0.001 0.001", "Ru 1.341 1.128 -2.053", "Ru -1.341 1.128 -2.053", "Ru 2.702 1.118 2.384", "Ru -2.702 1.118 2.384", "Ru -2.706 -2.612 0.340", "Ru 0.000 -0.363 -3.759", "Ru 2.706 -2.612 0.340", "Ru 0.000 3.372 -1.717", "Ru 0.000 -3.721 -2.048", "Ru 0.000 3.733 2.034", "Ru 1.349 -0.006 4.428", "Ru -1.349 -0.006 4.428", "Ru -1.350 -3.741 2.387", "Ru 1.350 -3.741 2.387", "Ru -2.705 -0.361 -3.760", "Ru 2.705 -0.361 -3.760", "Ru -4.056 -1.485 -1.717", "Ru 4.056 -1.485 -1.717", "Ru 4.055 2.248 0.335"]}, "run_times": ["r²SCAN relaxation of the perfect crystal, in the DFT code (2 atoms): 19 s on 8 vCPUs (AMD EPYC).", "a search of a boundary's structures on the learned potential PET-MAD (36 atoms): 39 s on 16 vCPUs (Intel Xeon).", "r²SCAN relaxation of a fault, with single points of it and of the perfect crystal, in the DFT code (36 atoms): 875 s on 16 vCPUs (AMD EPYC).", "a search of a guest's sites and forms on the learned potential PET-MAD (252 atoms): 108 s on 16 vCPUs (AMD EPYC).", "r²SCAN runs of the wide cell without a guest, in the DFT code, 2 runs (252 atoms): 857 to 3,319 s each on 16 vCPUs (Intel Xeon, Intel Xeon 6975P-C).", "r²SCAN relaxation and single point of a guest at one site, in the DFT code, 5 runs (252 atoms): 4,809 to 6,692 s each on 32 vCPUs (AMD EPYC 9755, Intel Xeon).", "PBEsol search for the perfect crystal's volume, in the DFT code (2 atoms): 7 s on 8 vCPUs (AMD EPYC).", "PBEsol single points on r²SCAN's structures, in the DFT code, 3 runs (252 atoms): 1,559 to 3,466 s each on 32 vCPUs (AMD EPYC 9755).", "RPBE search for the perfect crystal's volume, in the DFT code (2 atoms): 9 s on 8 vCPUs (AMD EPYC).", "RPBE single points on r²SCAN's structures, in the DFT code, 3 runs (252 atoms): 1,842 to 2,360 s each on 32 vCPUs (AMD EPYC 9755)."]}